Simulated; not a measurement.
{"formula": "RbCe2S6", "space_group": "Immm", "property": "magnetic ground state among collinear orders", "method": {"name": "r²SCAN+rVV10", "program": "dft", "known_error": "On compounds of Ce, Yb and the actinides in our tests, it told rightly whether a magnet has a net moment or is an antiferromagnet in 29 of 41, and gave moments to 30 of 43 that have no magnetic order. Its competing phases and elements may have used any of our builds. Put on one zero, their energies agreed within 0.13 meV per atom in nine of ten, but about one magnetic run in fifty ended in another state."}, "notes": ["The moments are spins alone, and a site's is that within a sphere whose radius is about 0.4 of its atom's shortest bond.", "A label such as S1 counts that element's sites, in the structure's order.", "The polarisation is averaged over about 0.1 eV.", "r²SCAN leaves the 4f electron of trivalent Ce at the Fermi level, which can make an insulator a metal. A partly filled 4f shell has several states in r²SCAN, and a calculation can end in one that is up to 0.1 eV per atom above the lowest.", "r²SCAN+rVV10 can give a metal moments that are too large, or that the real one lacks, and can choose the wrong order.", "The moment on Ce is the spin alone, without the orbital moment, which opposes the spin and is usually larger."], "caution": "Some of these results are doubtful; see the notes after them.", "values": {"magnetic_order": "ferromagnetic", "kind_of_order_is_decided_in_this_method": false, "net_moment_μB_per_formula_unit": 1.0, "magnetisation_T": 0.05, "site_moments_μB": {"Ce": 0.54, "S1": -0.03}, "spin_polarisation_at_fermi_level_percent": 100, "whole_band_gap_of_the_insulating_spin_eV": 1.72, "list_of_orders": [{"order": "spins opposed in none of the Ce–Ce pairs at 4.09 Å, none at 4.36 Å, none at 5.45 Å and all at 7.76 Å", "energy_meV_per_magnetic_atom": 0.0}, {"order": "parallel spins", "energy_meV_per_magnetic_atom": 0}, {"order": "spins opposed in none of the Ce–Ce pairs at 4.09 Å, half at 4.36 Å, all at 5.45 Å and all at 7.76 Å", "energy_meV_per_magnetic_atom": 0.2}, {"order": "spins opposed in none of the Ce–Ce pairs at 4.09 Å, half at 4.36 Å, all at 5.45 Å and none at 7.76 Å", "energy_meV_per_magnetic_atom": 0.2}]}, "structure": {"cell": {"a": 4.086, "b": 5.452, "c": 20.947}, "sites": [["Rb", "2a", 0, 0, 0], ["Ce", "4j", 0.5, 0, 0.3148], ["S", "4i", 0, 0, 0.2232], ["S", "8l", 0, 0.1906, 0.3976]], "relaxed_in": "r²SCAN+rVV10", "starting_structure": "a guess, made by putting other elements into another crystal's structure, and relaxing or resizing it with learned potentials"}, "ground_state": {"method": "r²SCAN+rVV10", "program": "dft", "energy_above_hull_meV_per_atom": 0}, "notes_on_the_results": {"notes": ["By their coarse meshes of k-points, the list's energies can be several meV off.", "The magnetic order is undecided, since the lowest states are too close to rank with confidence. One of them has opposed spins and no net moment, and the values are for another. The pairs that S bridges at over 140° are Ce–S–Ce at 5.45 Å (147°).", "This is the lowest state found from 12 collinear starts. The list's distances and energies, per Ce, are from rougher runs with fewer k-points, on the structure relaxed from parallel spins. With the full k-points, and relaxed only where that promised a gain, the best other state lies within 0.1 meV per Ce of it. The list leaves out further states, from +0.5 up.", "It is a half-metal, with its gap in the minority spin."]}}